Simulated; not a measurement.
{"series": "Wet etching by H₂O₂ with HF, as an oxidant, with 3 further water molecules: Ge(SiH₃)–SiH₃, with H or OH on the centre", "what_changes": "the number of OH groups on the centre", "about": "These values are gathered from the members' own records, and the series may have further members that aren't given here. A pair of members is compared in the methods that have both. The methods disagree on it if two put it in opposite orders, each by more than any stated margin, and it's otherwise too close to tell if one is within that margin. Signs are counted likewise. A percentage is null where the mean size is within the margin. Agreement between methods doesn't show that they're right.", "quantities": [{"quantity": "the free-energy barrier at 25 °C, in kJ/mol, as the largest rise from the separate reactants, their complex or an intermediate", "methods_and_checks": ["Each cluster is a free molecule, whose name gives the bond that breaks after a dash, or as atoms 1 and 2 of its SMILES, and one step's rate isn't a film's etch rate. The functionals' values are def2-TZVPD single points by PySCF 2.15.1, in SMD water unless another continuum is named, on B3LYP-D4's structures, which a learned potential proposed, and with B3LYP-D4's vibrations. Any CCSD(T) is Psi4 1.11's DLPNO, with MP2's correction to the basis limit and ωB97M-V's solvation. The separate reactants are the cluster alone, and the etchant with its waters, each at 1 mol/L but for water, which is pure. Every method's barrier is along the path whose top is the lowest found by ωB97M-V, though it may start from a minimum beside that path, and every method's highest free energy is on that same path, which needn't be the lowest by the other methods. These calculations missed their check against measurements. ωB97M-V's barriers are 13 kJ/mol (17%) off on average for molecules in water, and order 49 of 53 clearly different pairs rightly, but its differences are about as far off as the measured ones are large. Against films' etch rates it's 27 kJ/mol (30%) off for Si, Ge and their compounds, and 44 (54%) too low for metals' oxides. It orders only 24 of 35 clear pairs of films rightly, and wrongly makes nitride faster than silica in dilute HF, and Ge slower than Si in H₂O₂.", "In our oxidations by peroxides, ωB97M-V is on average 14 kJ/mol (about 12% of the barrier) above CCSD(T) at 100 highest saddles whose O–O is over 1.7 Å, by up to 49, but on average level with it at 292 shorter ones. So a barrier with a long O–O is probably too high, and its choice between two mechanisms with unlike O–O lengths is unreliable.", "The products' complex is the lowest oxidised form that was found, which may lie further steps beyond the last saddle.", "The etchant's parts start together, and the cost of bringing them together from a dilute bath is left out."], "members": [{"member": "GeH₂(SiH₃)–SiH₃", "note": "Oxidation in one step. Its zero leaves out the coming together of HF and H₂O₂ from a dilute bath, whose free energy is +10 kJ/mol by ωB97M-V at 1 mol/L, from three waters round each.", "ωB97M-V": 118.4, "PBE0-D3(BJ)": 110.1, "r²SCAN-D4": 86.3, "LC-ωPBE-D3(BJ)": 134.4, "ωB97M-V in C-PCM": 127.5}, {"member": "GeH(SiH₃)(OH)–SiH₃", "note": "Oxidation in several steps. Its zero leaves out the coming together of HF and H₂O₂ from a dilute bath, whose free energy is +10 kJ/mol by ωB97M-V at 1 mol/L, from three waters round each.", "ωB97M-V": 76.5, "PBE0-D3(BJ)": 77.9, "r²SCAN-D4": 60.2, "ωB97M-V in C-PCM": 71.3}, {"member": "Ge(SiH₃)(OH)₂–SiH₃", "note": "Oxidation in several steps. Its zero leaves out the coming together of HF and H₂O₂ from a dilute bath, whose free energy is +10 kJ/mol by ωB97M-V at 1 mol/L, from three waters round each.", "ωB97M-V": 60.5, "PBE0-D3(BJ)": 58.2, "r²SCAN-D4": 51.0, "LC-ωPBE-D3(BJ)": 96.3, "ωB97M-V in C-PCM": 62.5}]}, {"quantity": "the path's highest free energy above the separate reactants at 25 °C, in kJ/mol", "methods_and_checks": ["Each cluster is a free molecule, whose name gives the bond that breaks after a dash, or as atoms 1 and 2 of its SMILES, and one step's rate isn't a film's etch rate. The functionals' values are def2-TZVPD single points by PySCF 2.15.1, in SMD water unless another continuum is named, on B3LYP-D4's structures, which a learned potential proposed, and with B3LYP-D4's vibrations. Any CCSD(T) is Psi4 1.11's DLPNO, with MP2's correction to the basis limit and ωB97M-V's solvation. The separate reactants are the cluster alone, and the etchant with its waters, each at 1 mol/L but for water, which is pure. Every method's barrier is along the path whose top is the lowest found by ωB97M-V, though it may start from a minimum beside that path, and every method's highest free energy is on that same path, which needn't be the lowest by the other methods. These calculations missed their check against measurements. ωB97M-V's barriers are 13 kJ/mol (17%) off on average for molecules in water, and order 49 of 53 clearly different pairs rightly, but its differences are about as far off as the measured ones are large. Against films' etch rates it's 27 kJ/mol (30%) off for Si, Ge and their compounds, and 44 (54%) too low for metals' oxides. It orders only 24 of 35 clear pairs of films rightly, and wrongly makes nitride faster than silica in dilute HF, and Ge slower than Si in H₂O₂.", "In our oxidations by peroxides, ωB97M-V is on average 14 kJ/mol (about 12% of the barrier) above CCSD(T) at 100 highest saddles whose O–O is over 1.7 Å, by up to 49, but on average level with it at 292 shorter ones. So a barrier with a long O–O is probably too high, and its choice between two mechanisms with unlike O–O lengths is unreliable.", "The products' complex is the lowest oxidised form that was found, which may lie further steps beyond the last saddle.", "The etchant's parts start together, and the cost of bringing them together from a dilute bath is left out."], "members": [{"member": "GeH₂(SiH₃)–SiH₃", "ωB97M-V": 118.4, "PBE0-D3(BJ)": 110.1, "r²SCAN-D4": 86.3, "LC-ωPBE-D3(BJ)": 134.4, "ωB97M-V in C-PCM": 127.5}, {"member": "GeH(SiH₃)(OH)–SiH₃", "ωB97M-V": 76.5, "PBE0-D3(BJ)": 77.9, "r²SCAN-D4": 60.2, "ωB97M-V in C-PCM": 71.3}, {"member": "Ge(SiH₃)(OH)₂–SiH₃", "ωB97M-V": 60.5, "PBE0-D3(BJ)": 58.2, "r²SCAN-D4": 51.0, "LC-ωPBE-D3(BJ)": 96.3, "ωB97M-V in C-PCM": 62.5}]}]}